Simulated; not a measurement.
{"property": "segregation of a dopant, solute or vacancy to a planar fault", "host": "W", "host_structure": "bcc", "fault": "top of the slip by 1/2[1 1 -1] on (1 1 2)", "guest": "Rh on a site of W", "series": ["Guests on sites of W at the top of the slip by 1/2[1 1 -1] on (1 1 2) in bcc W"], "definition": "A segregation energy is that of the cell with the guest at a site, less that with it at the reference, 11.1 Å from the fault's middle. A negative one means that the fault binds the guest. The crystal has slipped by 0.43 of the vector, where its energy is highest, so a negative one lowers the barrier to slip.", "method": "r²SCAN, with plane waves and PAW, in a fixed periodic cell of 102 sites, in which the faults lie 22 Å apart and the guest 9.0 Å from its images. The learned potential PET-MAD, which knows no charge, relaxed 15 starts, with the guest or its neighbours pushed off each site. r²SCAN relaxed every atom, from each ideal site, keeping each start's symmetry, with each atomic plane's centre held sideways. The plane waves faded out smoothly about a cutoff of 450 eV, with Gaussian smearing of 0.2 eV, and energies are taken to zero width. It was relaxed on 4×4×1 k-points, and its energy is on 7×7×2. The DFT code's search for lower electronic states ran on each final structure, on the coarser mesh, and included magnetic ones. PBEsol and RPBE repeated the main sites as single points on r²SCAN's structures, at 360 and 360 eV. The structures were scaled by 0.995 for PBEsol and 1.009 for RPBE, which brings the pure host to that functional's own volume. There is no spin–orbit coupling, and no vibration or temperature. Neighbours are listed out to 3.35 Å, or to 1.22 times the nearest one's distance if that is more.", "known_errors": "These segregation energies haven't been checked against measurements. Wider or longer cells, or denser k-meshes, moved the energies of ten substitutional solutes in nonmagnetic elemental metals by 0.005 eV (5%) on average, and at most by 0.02. Larger cells weren't tried in compounds. A search with three times the starts and no symmetry changed one of 13 cases drawn at random, none of them an interstitial, by over 0.01 eV. That was Ni in TiN, by 0.06, which can leave its site in several directions. A metal's expansion is an estimate, corrected by the finer mesh's stress and a guessed stiffness, and can differ by 0.05 Å from its relaxed structure's.", "segregation_energy_on_the_site_nearest_the_fault's_middle_eV": {"r2SCAN": -1.286, "PBEsol": -1.224, "RPBE": -1.189}, "agreement": "The methods agree on the sign. They span 0.097, or 8% of their mean size.", "sites": [{"height_ang": -0.75, "segregation_energy_eV": {"r2SCAN": -1.286, "PBEsol": -1.224, "RPBE": -1.189}, "r2SCAN": {"without_the_guest": {"neighbours_ang": "2 W at 2.713, 5 W at 2.743, 1 W at 2.869, 3 W at 3.168", "bader_charge_e": -0.03}, "neighbours_ang": "1 W at 2.648, 3 W at 2.711, 1 W at 2.716, 1 W at 2.746, 1 W at 2.827, 1 W at 2.897, 2 W at 3.087, 1 W at 3.091", "move_off_the_site_ang": 0.09, "bader_charge_e": -0.88, "segregation_on_the_coarser_mesh_eV": -1.324}}, {"height_ang": -2.04, "segregation_energy_eV": {"r2SCAN": -0.833, "PBEsol": -0.766, "RPBE": -0.753}, "r2SCAN": {"without_the_guest": {"neighbours_ang": "1 W at 2.736, 4 W at 2.743, 2 W at 2.747, 1 W at 2.869, 1 W at 3.162, 4 W at 3.169", "bader_charge_e": 0.03}, "neighbours_ang": "1 W at 2.724, 2 W at 2.745, 1 W at 2.756, 1 W at 2.771, 2 W at 2.784, 1 W at 2.846, 1 W at 3.115, 2 W at 3.131, 1 W at 3.139, 1 W at 3.147", "move_off_the_site_ang": 0.03, "bader_charge_e": -0.85, "segregation_on_the_coarser_mesh_eV": -0.86}}, {"height_ang": -3.34, "segregation_energy_eV": {"r2SCAN": -0.231}, "r2SCAN": {"without_the_guest": {"neighbours_ang": "1 W at 2.732, 2 W at 2.738, 5 W at 2.745, 1 W at 3.158, 2 W at 3.163, 3 W at 3.170", "bader_charge_e": 0.01}, "neighbours_ang": "1 W at 2.746, 2 W at 2.753, 3 W at 2.759, 1 W at 2.769, 1 W at 2.785, 2 W at 3.122, 2 W at 3.127, 1 W at 3.146, 1 W at 3.151", "move_off_the_site_ang": 0.02, "bader_charge_e": -0.84, "segregation_on_the_coarser_mesh_eV": -0.225}}, {"height_ang": -9.8, "segregation_energy_eV": {"r2SCAN": 0.012}, "r2SCAN": {"without_the_guest": {"neighbours_ang": "8 W at 2.744, 6 W at 3.169", "bader_charge_e": 0.0}, "neighbours_ang": "3 W at 2.761, 3 W at 2.766, 2 W at 2.771, 2 W at 3.131, 3 W at 3.137, 1 W at 3.141", "move_off_the_site_ang": 0.01, "bader_charge_e": -0.85, "segregation_on_the_coarser_mesh_eV": 0.019}}, {"height_ang": -11.09, "role": "the reference", "stands_at_eV": 0.0, "r2SCAN": {"without_the_guest": {"neighbours_ang": "8 W at 2.744, 6 W at 3.169", "bader_charge_e": 0.0}, "neighbours_ang": "6 W at 2.765, 2 W at 2.769, 2 W at 3.131, 4 W at 3.137", "move_off_the_site_ang": 0.0, "bader_charge_e": -0.85}}], "relaxation_volume_at_the_reference_from_the_cell's_pressure_r2SCAN_ang3": -1.6, "clean_fault_r2SCAN": {"energy_mJ_per_m2": 2019, "expansion_along_the_normal_ang": 0.19, "volume_for_each_site_ang3": 16.05}, "perfect_crystal_r2SCAN": {"space_group": "Im-3m (229)", "unstrained_cell_to_which_the_indices_refer": {"a_ang": 3.169, "b_ang": 3.169, "c_ang": 3.169, "alpha": 90.0, "beta": 90.0, "gamma": 90.0}, "bulk_modulus_at_fixed_shape_and_sites_GPa": 319}, "structures_r2SCAN": {"about": "The atoms are those nearest the guest, in Å from it, with z along the fault's normal.", "cell_ang": [[0.0, -8.963, 0.0], [8.233, 4.482, 0.0], [0.65, -2.241, 22.181]], "at_a_height_of_-0.75_ang": ["Rh 0.000 0.000 0.000", "W 0.887 -0.004 -2.495", "W -0.310 2.194 1.558", "W -0.942 2.250 -1.182", "W -0.310 -2.200 1.556", "W -0.940 -2.257 -1.183", "W 2.744 -0.005 0.105", "W -2.826 -0.007 0.100", "W 0.630 -0.004 2.828", "W 1.790 2.219 -1.181", "W -1.846 -0.004 -2.476", "W 1.789 -2.227 -1.181", "W -2.127 -0.004 2.899", "W 2.449 2.270 1.606", "W 2.451 -2.279 1.605", "W -3.024 2.226 1.593", "W -3.023 -2.237 1.593", "W -0.028 2.233 -3.766", "W -0.029 -2.242 -3.766", "W 3.625 -0.005 -2.485", "W 3.356 -0.005 2.862", "W -3.681 2.237 -1.195", "W -3.680 -2.248 -1.197", "W -0.012 -4.486 0.096", "W -1.205 2.232 4.164", "W -1.205 -2.241 4.163", "W 1.531 2.233 4.169", "W 1.531 -2.242 4.168"], "at_the_reference": ["Rh 0.000 0.000 0.000", "W 0.913 2.260 1.304", "W -0.913 -2.260 -1.304", "W 0.914 -2.260 1.303", "W 0.920 0.000 -2.607", "W -0.920 0.000 2.607", "W -0.914 2.260 -1.303", "W 2.769 0.000 0.000", "W -2.769 0.000 0.000", "W 1.810 0.000 2.555", "W -1.810 0.000 -2.555", "W 1.815 -2.215 -1.278", "W -1.815 2.215 1.278", "W 1.816 2.216 -1.279", "W -1.816 -2.216 1.279", "W 3.647 -2.237 1.293", "W -3.647 2.237 -1.293", "W 3.646 2.238 1.292", "W -3.646 -2.238 -1.292", "W -3.654 0.000 2.581", "W 3.654 0.000 -2.581", "W 0.000 2.239 -3.875", "W 0.000 -2.239 3.875", "W 0.000 -2.239 -3.876", "W 0.000 2.239 3.876", "W 0.000 4.482 0.000"]}, "run_times": ["r²SCAN relaxation of the perfect crystal, in the DFT code (1 atoms): 11 s on 8 vCPUs (AMD EPYC).", "r²SCAN single points of the perfect crystal, in the DFT code (17 atoms): 306 s on 8 vCPUs (AMD EPYC).", "r²SCAN relaxations and single points along a slip, in the DFT code, 2 runs (17 atoms): 165 to 1,400 s each on 16 vCPUs (AMD EPYC).", "a search of a guest's sites and forms on the learned potential PET-MAD (102 atoms): 25 s on 16 vCPUs (Intel Xeon).", "r²SCAN runs of the wide cell without a guest, in the DFT code, 2 runs (102 atoms): 457 to 721 s each on 16 vCPUs (AMD EPYC, Intel Xeon).", "r²SCAN relaxation and single point of a guest at one site, in the DFT code, 5 runs (102 atoms): 1,474 to 4,549 s each on 16 vCPUs (AMD EPYC, Intel Xeon, Intel Xeon 6975P-C).", "PBEsol search for the perfect crystal's volume, in the DFT code (1 atoms): 5 s on 8 vCPUs (AMD EPYC).", "PBEsol single points on r²SCAN's structures, in the DFT code, 3 runs (102 atoms): 522 to 2,629 s each on 16 vCPUs (AMD EPYC, Intel Xeon).", "RPBE search for the perfect crystal's volume, in the DFT code (1 atoms): 5 s on 8 vCPUs (AMD EPYC).", "RPBE single points on r²SCAN's structures, in the DFT code, 3 runs (102 atoms): 648 to 1,146 s each on 16 vCPUs (AMD EPYC, Intel Xeon, Intel Xeon Platinum 8488C)."]}